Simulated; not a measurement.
{"reaction": "Ru(CH3)Cp(CO)2 + CH3OH → Ru(CH3O)(CH3)(CO)2 + CpH", "what": "Protolysis in the gas: the CH3O of CH3OH takes the place of Cp on Ru, and that leaves with its H.", "abbreviations": {"CpH": "cyclopentadiene, C5H6", "Cp": "cyclopentadienyl, C5H5"}, "about": "One reaction of two uncharged molecules in the gas. The first is a precursor for atomic layer or chemical vapour deposition, a fragment of one or the product of its earlier exchanges, and the other a co-reactant, etchant, by-product or radical that it may meet. Such reactions run where doses overlap, and are only analogues of those on a surface. The reaction was listed by rule, so the same pair may react faster in another way, and its molecules may never have been made. Each is taken as a monomer, though some, such as BH3 and many of Al's, dimerise. Formulas show which atoms are joined, and no multiple bonds.", "method": {"program": "PySCF 2.15.1, in Gaussian basis sets with density fitting. Elements beyond Kr have scalar-relativistic core potentials, and lighter ones no relativity.", "search": "The learned potential OrbMol-v2 searched each molecule's shapes, conformers and spins. It sought the path from random guesses with the bonds half made, and by drawing the free molecules together, and followed each saddle down on both sides. Isomers of one complex are taken to interconvert freely.", "structures": "The lowest few forms of each molecule and the lowest path's saddles were relaxed in ωB97X-D3(BJ), in def2-TZVP with def2-SVP on C and H. So were that path's intermediates, and the reactants' complex and the deepest one where the potential binds them by over 34 kJ/mol, in one whole spin. That functional also gave the harmonic vibrations (by finite differences), the dipoles, the Mayer bond orders and the Hirshfeld charges, whose free atoms are spherical, spin-restricted Hartree–Fock ones.", "energies": "Single points on those structures in def2-TZVPD, with no counterpoise correction. ωB97M-V is the main method, and each molecule has the spin that is lowest in it. Open shells are unrestricted, and so is a singlet saddle, pair's complex or molecule with a partly filled d shell, where ωB97X-D3(BJ) finds that lower. Those states were tested for stability only in that functional, from which the others start. The d⁰ molecules of Cr, Ru and Os were tested too, unless a doubt says otherwise, but are taken as open shells only where all four functionals prefer that by 8 kJ/mol or more, since exact exchange favours it. Other singlet molecules are restricted and untested. r²SCAN has no exact exchange, and usually puts barriers too low. Spin–orbit coupling is left out, but for the levels of free O, OH and halogen atoms, which are from separate first-order PBE0 runs in our DFT code.", "thermal_terms": "Ideal gases at 1 bar, of rigid rotors with unscaled harmonic vibrations, each in one conformer. The entropy of modes under about 100 cm⁻¹ is damped by Grimme's formula. All the methods share these terms.", "rates": "Transition-state theory from the free reactants over each saddle, with Eckart's tunnelling. That is in series with their meeting, as hard spheres 5 Å across, and with the products' parting, by detailed balance with such a meeting (or for a single product, with its falling apart at kT/h). They're forward rates, in the limit of high pressure, with any complex in a steady state. An error of 10 kJ/mol changes one eightfold at 300 °C. The shared entropies' error can be tenfold too, and isn't in the spread."}, "known_errors": ["Against measurements on small molecules, ωB97M-V missed three of our five marks. Its reaction enthalpies are off by 7 kJ/mol on average (8%) in 27 cases with no transition metal, which passed, and by 20 (24%) in 14 with one, which missed. Its 16 rates of abstraction are off threefold on average, which passed. Its 12 other rates are off twentyfold, and their changes between like cases by 106%, which missed. The worst are its only two of transition metals: Ti(NMe2)4 with NH3 is ten million times too slow, for no known reason, and Fe(CO)4 with H2, which changes spin, 20,000 times too fast. Its 20 activation energies are off by 7 kJ/mol (42%), which missed. In that order CCSD(T), which lacks that Ti case, is off by 6%, 16%, elevenfold, eightfold and 21%. Four more cases have no calculated rate. Nearly all the rates are of silanes and germanes, and none is of Mo, W, Ru, Rh or Ir, nor of an exchange between centres, a silylation, an addition to an oxo or a transfer of O.", "In 47 random cases with a rate, most of them small, a separate search from other random starts gave one over ten times higher in 1 (2%), by 300,000 times, and over ten times lower in 2.", "DFT refines only the potential's lowest saddle for a stage, unless that fails. "], "molecules": {"Ru(CH3)Cp(CO)2": {"spin": "singlet", "reacting_bonds": ["Ru–C 2.25 Å, order 0.38; summed over that group's 5 donor atoms, 1.84"], "charges_e": ["Ru +0.33"], "dipole_D": 3.07, "symmetry_number": 1}, "CH3OH": {"spin": "singlet", "reacting_bonds": ["H–O 0.96 Å, order 0.98"], "dipole_D": 1.78, "symmetry_number": 1}, "Ru(CH3O)(CH3)(CO)2": {"spin": "singlet", "reacting_bonds": ["Ru–O 1.88 Å, order 0.66"], "charges_e": ["Ru +0.44"], "dipole_D": 1.27, "symmetry_number": 1}, "CpH": {"spin": "singlet", "reacting_bonds": ["H–C 1.11 Å, order 0.92"], "dipole_D": 0.49, "symmetry_number": 2}}, "reaction_enthalpy_at_298_K_kJ_mol": {"ωB97M-V": 185.2, "PW6B95-D3(BJ)": 173.4, "PBE0-D3(BJ)": 168.4, "r²SCAN-D4": 145.9, "range": "39.3 kJ/mol, 23% of their mean size", "signs": "agree"}, "of_which_zero_point_kJ_mol": -4.0, "reaction_entropy_at_298_K_J_mol_K": 27.5, "ωB97M-V_reaction_free_energy_at_1_bar_kJ_mol": {"100 °C": 175.1, "200 °C": 172.6, "300 °C": 170.1, "400 °C": 167.7}, "paths": [{"whole_spin": "singlet", "tries": 192, "path": "The lowest found. A lower one may exist.", "stages": [{"saddle_between": "the reactants' complex and the products' complex, by descents on the potential, whose saddle is like this one", "imaginary_mode_cm-1": "689i", "enthalpy_over_the_free_reactants_at_298_K_kJ_mol": {"ωB97M-V": 139.3, "PW6B95-D3(BJ)": 132.3, "PBE0-D3(BJ)": 118.0, "r²SCAN-D4": 96.0, "range": "43.3 kJ/mol, 36% of their mean size", "signs": "agree"}, "of_which_zero_point_kJ_mol": -8.6, "entropy_at_298_K_J_mol_K": -158.3, "parting": ["Ru–C 2.42 Å, order 0.28; summed over that group's 5 donor atoms, 0.71", "H–O 1.38 Å, order 0.25"], "forming": ["Ru–O 2.05 Å, order 0.45", "H–C 1.25 Å, order 0.65"], "charge_on_the_first_reactants_atoms_e": 0.13, "structure_Å": "Ru 0.00 0.00 0.00; C 0.96 -0.93 1.56; H 1.28 -0.13 2.26; H 1.85 -1.53 1.30; H 0.22 -1.57 2.06; C -2.23 2.15 -0.45; H -3.03 2.12 -1.20; C -2.40 1.83 0.97; H -3.31 2.11 1.52; C -1.07 2.01 1.55; H -0.84 1.90 2.62; C -0.17 2.35 0.56; H 0.86 2.67 0.72; C -0.91 2.41 -0.71; H -0.47 2.67 -1.68; C 0.20 -1.55 -0.96; O 0.35 -2.52 -1.55; C 1.65 0.59 -0.62; O 2.69 0.92 -0.99; C -2.52 -1.76 0.26; H -1.98 -2.70 0.48; H -3.50 -1.81 0.76; H -2.69 -1.71 -0.83; O -1.80 -0.65 0.75; H -2.41 0.58 0.92"}], "lowest_complexes_found": [{"what": "the products' complex", "enthalpy_over_the_free_reactants_at_298_K_kJ_mol": {"ωB97M-V": 115.3, "PW6B95-D3(BJ)": 112.1, "PBE0-D3(BJ)": 101.4, "r²SCAN-D4": 77.8, "range": "37.5 kJ/mol, 37% of their mean size", "signs": "agree"}, "entropy_at_298_K_J_mol_K": -147.7, "parting": ["Ru–C 2.49 Å, order 0.30; summed over that group's 5 donor atoms, 0.61", "H–O 4.68 Å, order 0.00"], "forming": ["Ru–O 1.93 Å, order 0.61", "H–C 1.10 Å, order 0.92"], "charge_on_the_first_reactants_atoms_e": 0.2}]}], "rates": {"°C": [100, 200, 300, 400], "log10_rate_constant_cm3_per_molecule_and_s": {"ωB97M-V": [-34.4, -30.0, -27.2, -25.2], "PW6B95-D3(BJ)": [-33.3, -29.2, -26.6, -24.7], "PBE0-D3(BJ)": [-31.8, -27.7, -25.3, -23.6], "r²SCAN-D4": [-28.7, -25.3, -23.3, -21.9], "range": [5.7, 4.7, 3.9, 3.3]}, "ωB97M-V_log10_chance_per_collision": [-25.1, -20.7, -17.9, -16.0], "ωB97M-V_limited_at_300_°C_by": "a saddle", "ωB97M-V_tunnelling_factor_at_the_highest_saddle": [1.0, 1.0, 1.0, 1.0]}, "run_times": ["search over shapes, conformers and spins, with the learned potential OrbMol-v2, 4 runs (6 to 19 atoms): 12 to 166 s each on 4 vCPUs (AMD EPYC).", "ωB97X-D3(BJ) relaxations and vibrations, and single points in four functionals, in PySCF, 2 runs (14 to 19 atoms): 1,367 to 2,860 s each on 8 vCPUs (AMD EPYC).", "ωB97X-D3(BJ) relaxations and vibrations, and single points in four functionals, in PySCF, 2 runs (6 to 11 atoms): 31 to 154 s each on 4 vCPUs (AMD EPYC).", "search for a reaction's path, with the learned potential OrbMol-v2, 3 runs (25 atoms): 1,079 to 1,485 s each on 16 vCPUs (AMD EPYC).", "ωB97X-D3(BJ) saddle search and vibrations, and single points in four functionals, in PySCF (25 atoms): 2,533 s on 16 vCPUs (AMD EPYC).", "ωB97X-D3(BJ) relaxation of a complex, its vibrations, and single points in four functionals, in PySCF (25 atoms): 2,670 s on 16 vCPUs (AMD EPYC)."]}